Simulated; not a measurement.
{"series": "Local modes of N_As–Sn_Ga in zinc-blende GaAs, by charge", "what_changes": "the charge", "about": "These values are gathered from the members' own records, and the series may have further members that aren't given here. A pair of members is compared in the methods that have both. The methods disagree on it if two put it in opposite orders, each by more than any stated margin, and it's otherwise too close to tell if one is within that margin. Signs are counted likewise. A percentage is null where the mean size is within the margin. Agreement between methods doesn't show that they're right.", "quantities": [{"quantity": "the harmonic wavenumber of the highest local vibrational mode of the defect's light atoms and their neighbours, in cm⁻¹", "methods_and_checks": ["Plane-wave PAW DFT in VASP, by finite displacements, in cells of 64 to 224 sites. Each method relaxes the defect itself, on one fixed lattice. A mode counts as local only outside the host's phonon bands, so a defect with none may still vibrate faster than one whose mode lies in a gap between them. Another method's value is for the mode that is highest in r²SCAN, though it may not be that method's own highest. It's r²SCAN's value times their ratio, which may be from a smaller cell or fewer k-points. A small v is a vacancy. For modes of heavier atoms, r²SCAN passed a check against 45 measured lines in semiconductors, with none in an oxide. It found no mode for one. Its harmonic values of the rest were 2.0% off on average and 9% at worst, and its changes between defects in one host were 8% off, with the right sign in 269 of the 270 that were over 3%. HSE06 was about 2% off, and PBEsol and RPBE 3 to 4% too low."], "members": [{"member": "-1", "note": "In r²SCAN it lies 112% above the host's phonon bands. The light atom with the largest share is N (91%), which is nearest to Ga at 1.93 Å and Ga at 1.93 Å.", "r²SCAN": 606.0, "HSE06": 638.0}, {"member": "0", "note": "In r²SCAN it lies 67% above the host's phonon bands. The light atom with the largest share is N (92%), which is nearest to Ga at 2.03 Å and Ga at 2.03 Å.", "r²SCAN": 476.0, "HSE06": 485.0, "PBEsol": 455.0, "RPBE": 460.0}], "agreement": {"margin": 10.0, "all methods": {"on_each_member's_sign": {"agree": 2, "disagree": 0}, "on_each_pair's_order": {"agree": 1, "disagree": 0}}, "HSE06 against r²SCAN": {"on_each_member's_sign": {"agree": 2, "disagree": 0}, "on_each_pair's_order": {"agree": 1, "disagree": 0}, "mean_difference": 20.5, "mean_absolute_difference_as_percent_of_the_mean_size": 3.8, "mean_absolute_difference_in_changes_between_members_as_percent_of_their_mean_size": 17.7}}}]}